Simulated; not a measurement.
{"material": "amorphous Si₄₈Y₂₇Mg₂₅ oxide", "family": "silicate, aluminate and oxynitride glasses", "design": {"Al": 0, "Mg": 25, "Sr": 0, "La": 0, "Y": 27, "Sc": 0, "Ta": 0, "Ti": 0, "nitrogen": 0}, "nominal_atomic_percent": {"Si": 18.36, "Y": 10.32, "Mg": 9.56, "O": 61.76}, "method": "One small cell of this glass, which a learned potential quenched from the melt. r²SCAN in the DFT code relaxed the atoms without spin, in a cell whose volume the potential had set, and HSE06 was run on the result. A gap lies between a cell's highest filled and lowest empty levels at Γ, so tail and defect states count. The formation energy is from the elements' crystals and O₂ and N₂ molecules, with no correction. The quench is many orders of magnitude faster than any real melt's, and the glass has no hydrogen or pores, so a deposited film may be denser or lighter. This composition may crystallise or unmix when it is really melted.", "check_against_measurements": "None of these values has been checked against measurements.", "atoms_in_the_cell": {"Mg": 7, "O": 49, "Si": 15, "Y": 8}, "shows_crystalline_order": false, "formation_energy_ev_per_atom": -3.187, "r2scan_gap_ev": 4.67, "hse06_gap_ev": 5.758, "relaxation": {"converged": true, "steps": 6, "energy_change_ev": -0.083, "largest_force_left_ev_per_angstrom": 0.027}, "structure_from_the_learned_potential": {"cubic_cell_side_angstrom": 10.104, "positions_angstrom": {"Mg": [[2.048, 6.578, 0.14], [2.467, 1.91, 7.337], [3.86, 9.742, 0.836], [6.985, 5.606, 3.762], [1.397, 6.435, 3.595], [8.942, 3.237, 5.062], [6.647, 7.775, 1.581]], "O": [[7.381, 1.477, 9.174], [4.053, 0.685, 4.344], [1.779, 8.689, 9.876], [7.129, 6.558, 0.054], [9.569, 9.865, 9.457], [2.803, 6.692, 2.11], [4.089, 7.54, 4.401], [3.797, 5.79, 9.642], [7.778, 3.678, 3.471], [9.631, 1.102, 3.118], [5.216, 3.277, 3.156], [6.522, 5.095, 5.638], [4.087, 0.818, 7.976], [8.835, 4.229, 6.725], [5.764, 9.884, 6.109], [7.456, 9.423, 0.791], [0.586, 1.93, 0.588], [3.58, 8.646, 6.819], [4.815, 8.407, 1.89], [0.153, 7.928, 2.606], [5.818, 4.097, 0.471], [9.398, 1.472, 5.824], [5.773, 8.826, 8.459], [7.36, 1.92, 1.686], [1.172, 3.013, 8.495], [1.766, 5.833, 8.196], [5.277, 0.929, 0.492], [6.643, 1.263, 4.065], [2.482, 10.055, 2.21], [1.449, 0.314, 4.644], [7.644, 7.391, 3.205], [1.825, 7.045, 5.48], [1.202, 0.402, 7.76], [2.349, 2.973, 5.667], [5.386, 2.359, 6.076], [8.012, 6.606, 7.301], [3.812, 3.881, 7.714], [6.739, 4.531, 8.323], [8.484, 4.278, 0.299], [3.954, 6.111, 6.719], [2.823, 4.772, 3.88], [3.236, 2.736, 0.118], [9.567, 6.413, 4.581], [5.308, 5.996, 2.697], [1.396, 4.409, 0.879], [0.356, 3.836, 3.952], [10.095, 8.046, 7.9], [9.174, 9.116, 4.713], [2.368, 2.331, 3.115]], "Si": [[1.9, 3.462, 4.214], [7.081, 4.922, 9.957], [4.212, 7.217, 2.789], [1.649, 3.055, 10.056], [6.637, 2.544, 3.045], [0.794, 9.229, 8.647], [6.888, 0.82, 0.513], [2.625, 0.772, 3.593], [9.112, 7.759, 3.776], [3.328, 5.382, 8.145], [9.899, 0.483, 4.617], [5.44, 1.038, 5.154], [3.336, 7.399, 5.849], [4.807, 9.563, 7.418], [7.465, 5.128, 6.965]], "Y": [[4.461, 4.173, 5.466], [9.519, 3.269, 1.906], [3.92, 4.409, 1.612], [0.139, 6.243, 6.743], [7.811, 8.246, 8.802], [0.351, 9.865, 1.455], [5.193, 2.564, 8.924], [9.473, 1.772, 8.187]]}}, "structure_relaxed_by_dft": {"cubic_cell_side_angstrom": 10.104, "positions_angstrom": {"Mg": [[2.085, 6.615, 0.118], [2.48, 1.912, 7.322], [3.885, 9.766, 0.857], [6.968, 5.597, 3.787], [1.43, 6.461, 3.598], [8.927, 3.195, 5.065], [6.663, 7.81, 1.598]], "O": [[7.408, 1.497, 9.19], [4.042, 0.683, 4.332], [1.763, 8.679, 9.846], [7.107, 6.583, 0.053], [9.557, 9.838, 9.421], [2.818, 6.712, 2.111], [4.079, 7.577, 4.406], [3.815, 5.812, 9.649], [7.765, 3.66, 3.484], [9.643, 1.048, 3.106], [5.198, 3.254, 3.158], [6.523, 5.072, 5.665], [4.088, 0.838, 7.972], [8.828, 4.184, 6.73], [5.755, 9.894, 6.112], [7.473, 9.433, 0.784], [0.567, 1.937, 0.557], [3.548, 8.687, 6.826], [4.833, 8.428, 1.914], [0.135, 7.935, 2.583], [5.82, 4.104, 0.485], [9.394, 1.43, 5.81], [5.738, 8.835, 8.468], [7.366, 1.926, 1.685], [1.186, 3.023, 8.487], [1.782, 5.844, 8.203], [5.296, 0.933, 0.477], [6.629, 1.246, 4.056], [2.475, 10.052, 2.202], [1.451, 0.271, 4.645], [7.654, 7.363, 3.208], [1.822, 7.074, 5.479], [1.209, 0.41, 7.771], [2.354, 2.988, 5.666], [5.356, 2.358, 6.06], [8.032, 6.574, 7.307], [3.829, 3.912, 7.721], [6.759, 4.523, 8.346], [8.48, 4.353, 0.367], [3.957, 6.151, 6.725], [2.783, 4.764, 3.863], [3.239, 2.751, 0.113], [9.607, 6.388, 4.557], [5.294, 6.002, 2.733], [1.406, 4.405, 0.882], [0.332, 3.792, 3.96], [10.101, 8.038, 7.857], [9.187, 9.07, 4.727], [2.331, 2.314, 3.12]], "Si": [[1.882, 3.451, 4.207], [7.069, 4.946, 9.975], [4.22, 7.235, 2.802], [1.652, 3.064, 10.053], [6.629, 2.529, 3.042], [0.782, 9.216, 8.621], [6.904, 0.823, 0.506], [2.609, 0.761, 3.594], [9.123, 7.728, 3.77], [3.349, 5.416, 8.152], [9.902, 0.435, 4.608], [5.427, 1.037, 5.14], [3.334, 7.432, 5.852], [4.794, 9.583, 7.415], [7.477, 5.097, 6.98]], "Y": [[4.431, 4.18, 5.474], [9.51, 3.261, 1.908], [3.924, 4.418, 1.627], [0.164, 6.228, 6.734], [7.782, 8.235, 8.772], [0.354, 9.857, 1.43], [5.204, 2.573, 8.922], [9.501, 1.76, 8.201]]}}, "run_times": ["a learned potential's quench at 7 K/ps in LAMMPS, 4 melts to a run, 4 runs (398 to 400 atoms): 3,096 to 3,629 s each on 4 vCPUs (AMD EPYC, Intel Xeon).", "a learned potential's quench of 6 small cells in LAMMPS (81 atoms): 223 s on 4 vCPUs (AMD EPYC).", "r²SCAN relaxation, 6 runs (76 to 81 atoms): 20 to 50 s each on 16 vCPUs (Intel Xeon).", "r²SCAN single point, 6 runs (76 to 81 atoms): 7 to 13 s each on 16 vCPUs (Intel Xeon).", "HSE06 single point, 6 runs (76 to 81 atoms): 16 to 30 s each on 16 vCPUs (Intel Xeon)."]}